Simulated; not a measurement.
{"material": "P2₁/m V₂O₅(001) on R-3m KLaS₂(0001)", "family": "junctions of semiconductors and insulators", "design": {"substrate": "KLaS2", "film": "V2O5", "fit": 1}, "method": "One abrupt interface between two stoichiometric slabs in vacuum, at 0 K, with the film strained to the substrate. Indices are on the axes of each space group's standard setting. Each crystal was relaxed beforehand in r²SCAN+rVV10 in VASP. The learned potential PET-MAD ranked its faces and endings, and with D3 chose the arrangement, and but for magnetic metals and some other magnets set the film's thinning and inner displacements and each slab's far face, which DFT holds as they are. r²SCAN+rVV10 in our DFT code (PAW, 480 eV, dipole correction) relaxed up to 6 Å on each side of the interface, and the same atoms of each slab alone, for up to three pairs of endings. The values are those of the pair with the highest work of separation less the cost of its two cuts, which is the potential's less what the bare slabs gain in DFT. Band edges are those of the unstrained bulk crystals in HSE06, plus any spin–orbit shift from r²SCAN in VASP, lined up by the atoms' potentials in each slab's middle, and followed to the interface along any field there.", "check_against_measurements": {"summary": "The valence offsets were compared with published measurements on 103 pairs, whatever face was measured, and the conduction offsets on 40, many of them derived from measured gaps. They were 0.91 and 0.93 eV off (root mean square). Half of the valence offsets were within 0.38 eV, but 19 missed by over 1 eV, and the worst by 3.9 eV. Sorted afterwards, those with a face that is said to be made neutral by a partly filled plane, or with a warning of a field, did no better than predicting no change, and those with a gap of over 6 eV were about 1.2 eV off. The work and the dipole are unchecked. About a fifth of the library was added after this comparison: most of its magnets, ordered alloys and semimetals, every crystal of over 24 atoms, and those with Pr, Nd or a noble gas.", "properties": {"valence offset": {"bar": "missed, with a mean error in a change of 0.92 eV, against a bar of 0.35 and 1.76 for predicting no change", "least_change_taken_as_resolved": "0.95 eV"}, "conduction offset": {"bar": "missed, with a mean error in a change of 0.70 eV, against a bar of 0.35 and 1.42 for predicting no change", "least_change_taken_as_resolved": "0.95 eV"}}}, "known_limit": "Our DFT code often warns that a k-mesh, which is shifted off Γ, lacks the crystal's symmetry. For 107 bulk crystals with that warning, the HSE06 gaps were within 0.1 eV of VASP's. Its effect on the slabs is untested.", "warnings": ["Nothing tests how far the two crystals would react in time, or whether this interface could be grown. Other faces, endings or oxygen contents can give very different values."], "caution": "Some of these results are doubtful; see the notes after them.", "substrate": {"formula": "KLaS2", "space_group": "R-3m", "lattice_lengths_A": [4.272, 4.272, 21.785], "face": "(0001)", "cells_in_the_ending": 2, "outer_planes_before_relaxing": "K, S₂ at 2.1 Å", "on_the_relaxed_bare_face": "each element's outermost atom lies at a depth of 0.0 Å for K, 1.7 Å for S and 3.2 Å for La", "hse06_gap_eV": 3.45, "r2scan_rvv10_gap_without_spin_orbit_coupling_eV": 2.95, "spin_orbit_coupling_included": true, "bare_ionisation_energy_eV": 3.09, "bare_electron_affinity_eV": -0.35}, "film": {"formula": "V2O5", "space_group": "P2_1/m", "lattice_lengths_A": [6.248, 3.549, 6.996], "face": "(001)", "cells_in_the_ending": 1, "outer_planes_before_relaxing": "O, VO at 1.5 Å, O₂ at 2.2 Å, V at 2.8 Å", "on_the_relaxed_bare_face": "each element's outermost atom lies at a depth of 0.0 Å for O and 1.5 Å for V", "note": "The lattice lengths are the unstrained crystal's, and the bare levels the strained film's.", "hse06_gap_eV": 2.83, "r2scan_rvv10_gap_without_spin_orbit_coupling_eV": 1.75, "spin_orbit_coupling_included": false, "bare_ionisation_energy_eV": 9.75, "bare_electron_affinity_eV": 6.92}, "fit": "4 cells of V₂O₅(001) on 6 of KLaS₂(0001), with [1-10] along [1-100], in 94.8 Å² and 240 atoms; the film is strained by +4.2% and +2.6% in the plane and −2.9% along its normal", "values": {"valence_offset_eV": -2.16, "conduction_offset_eV": -2.77, "work_of_separation_J_per_m2": 0.53, "shortest_distance_across_A": 2.56, "interface_dipole_eV": 4.5, "alignment": "staggered (type II), with the lower conduction edge in V₂O₅ and the higher valence edge in KLaS₂"}, "standard_errors": {"valence_offset_eV": 0.2, "conduction_offset_eV": 0.2, "interface_dipole_eV": 0.2}, "definitions": {"valence_offset_eV": "The film's valence edge less the substrate's.", "conduction_offset_eV": "The film's conduction edge less the substrate's.", "work_of_separation_J_per_m2": "The energy to part the interface into two relaxed slabs, with the film still strained.", "shortest_distance_across_A": "The shortest distance between an atom of the substrate and one of the film.", "interface_dipole_eV": "How far joining raises the film's levels against the substrate's, from where a common vacuum level puts them.", "standard_errors": "Rough allowances for tied endings, a field in a slab, charge in r²SCAN's bands or a semimetal's gap on the k-mesh. They aren't statistical, and leave out the method's own error."}, "search": ["the learned potential PET-MAD, with D3's dispersion, relaxed 32 placings, and has a work of separation of 0.86 J/m² for this one", "KLaS₂(0001) is made neutral by a partly filled outer plane, and ends, before relaxing and in 2 cells of its face, in K, S₂ at 2.1 Å", "V₂O₅ ends, before relaxing and in one cell of its face, in O, VO at 1.5 Å, O₂ at 2.2 Å, V at 2.8 Å"], "other_endings": [], "bonding": "shortest distance across 2.56 Å (O–K, the film's atom first); contacts within 1.17 times their covalent radii and 0.7 Å of both atoms' shortest: O–K 6.3 per nm² at 2.56–3.05 Å", "structure": {"cell_A": [[-6.408, -3.7, 0.0], [6.408, -11.099, 0.0], [0.0, 0.0, 56.0]], "symbols": "K S S La La S S K K S S La La S S K K S S La La S S K K S S La La S S K K S S La La S S K K S S La La S S K K S S La La S S K K S S La La S S K K S S La La S S K O O V O O V O O V O O V O O O O V O O V O O V O O V O O O O V O O V O O V O O V O O O O V O O V O O V O O V O O O O V O O V O O V O O V O O O O V O O V O O V O O V O O O O V O O V O O V O O V O O O O V O O V O O V O O V O O O O V O O V O O V O O V O O O O V O O V O O V O O V O O O O V O O V O O V O O V O O O O V O O V O O V O O V O O", "substrate_atoms": 72, "positions_from_the_learned_potential_A": [[-0.03, -7.42, 6.51], [-2.11, -8.62, 8.33], [-0.04, -4.95, 8.25], [2.15, -6.16, 9.78], [-2.16, -6.18, 9.87], [0.03, -7.38, 11.37], [2.11, -3.72, 11.36], [0.0, -4.93, 13.42], [-2.14, -8.63, 13.42], [-2.14, -6.17, 15.51], [2.14, -6.17, 15.51], [2.14, -3.7, 17.05], [0.0, -7.4, 17.05], [0.0, -4.93, 18.59], [-2.14, -8.63, 18.59], [2.14, -6.17, 20.68], [-2.14, -6.17, 20.68], [-0.02, -7.42, 22.61], [-4.25, -7.38, 22.64], [-2.16, -8.65, 24.27], [0.01, -4.93, 24.17], [2.09, -6.2, 25.6], [-2.1, -6.14, 25.65], [-0.11, -7.47, 27.67], [-2.17, -3.72, 6.51], [-4.25, -4.92, 8.33], [4.23, -12.35, 8.25], [0.02, -2.46, 9.78], [2.11, -13.58, 9.87], [-2.11, -3.68, 11.37], [6.38, -11.11, 11.36], [-2.14, -1.23, 13.42], [-4.27, -4.93, 13.42], [-4.27, -2.47, 15.51], [0.0, -2.47, 15.51], [0.0, -0.0, 17.05], [-2.14, -3.7, 17.05], [-2.14, -1.23, 18.59], [-4.27, -4.93, 18.59], [0.0, -2.47, 20.68], [-4.27, -2.47, 20.68], [-2.16, -3.71, 22.61], [0.02, -14.77, 22.66], [-4.28, -4.93, 24.29], [4.28, -12.32, 24.19], [-0.03, -2.49, 25.6], [-4.2, -2.44, 25.7], [-2.03, -3.53, 27.75], [2.1, -11.12, 6.51], [0.02, -12.32, 8.33], [2.1, -8.65, 8.25], [4.29, -9.86, 9.78], [-0.02, -9.88, 9.87], [2.16, -11.08, 11.37], [4.24, -7.42, 11.36], [2.14, -8.63, 13.42], [0.0, -12.33, 13.42], [0.0, -9.87, 15.51], [4.27, -9.87, 15.51], [4.27, -7.4, 17.05], [2.14, -11.1, 17.05], [2.14, -8.63, 18.59], [0.0, -12.33, 18.59], [4.27, -9.87, 20.68], [0.0, -9.87, 20.68], [2.11, -11.11, 22.63], [-2.1, -11.1, 22.66], [0.01, -12.34, 24.36], [2.15, -8.64, 24.18], [4.23, -9.89, 25.62], [0.05, -9.83, 25.71], [2.53, -10.43, 28.25], [-0.87, -1.56, 49.49], [1.27, -12.73, 48.1], [-1.07, -1.91, 47.98], [3.78, -12.03, 47.39], [-0.08, -0.18, 47.33], [0.61, -13.64, 46.72], [-0.74, -12.52, 46.4], [-1.3, -2.32, 45.76], [3.77, -12.3, 45.45], [4.44, -10.95, 44.88], [0.59, -13.92, 44.77], [-0.95, -12.93, 44.19], [-3.32, -2.11, 44.07], [-0.87, -1.43, 42.72], [5.28, -9.61, 42.68], [1.33, -12.63, 41.34], [-1.03, -1.81, 41.2], [3.84, -11.95, 40.61], [0.06, -0.12, 40.54], [0.66, -13.53, 39.94], [-0.69, -12.41, 39.58], [-1.29, -2.31, 39.02], [3.77, -12.28, 38.67], [4.37, -10.9, 38.07], [0.59, -13.87, 37.99], [-0.95, -12.9, 37.41], [-3.3, -2.08, 37.27], [-0.85, -1.4, 35.93], [5.3, -9.57, 35.88], [1.31, -12.58, 34.52], [-1.02, -1.73, 34.42], [3.83, -11.88, 33.84], [0.01, -0.04, 33.72], [0.76, -13.52, 33.17], [-0.68, -12.33, 32.77], [-1.25, -2.18, 32.19], [3.8, -12.17, 31.91], [4.46, -10.83, 31.31], [0.63, -13.76, 31.18], [-0.93, -12.72, 30.63], [-3.25, -1.95, 30.43], [5.14, -9.47, 29.15], [-4.08, -7.11, 49.49], [-1.93, -3.49, 48.1], [2.14, -3.76, 47.98], [0.58, -2.78, 47.39], [-3.28, -5.73, 47.33], [-2.59, -4.39, 46.72], [-3.94, -3.27, 46.4], [1.9, -4.17, 45.76], [0.56, -3.05, 45.45], [-5.17, -5.4, 44.88], [-2.62, -4.67, 44.77], [-4.15, -3.68, 44.19], [-0.12, -3.96, 44.07], [-4.08, -6.98, 42.72], [-4.33, -4.06, 42.68], [-1.88, -3.39, 41.34], [-4.23, -7.36, 41.2], [0.64, -2.7, 40.61], [-3.14, -5.66, 40.54], [-2.55, -4.28, 39.94], [-3.9, -3.16, 39.58], [1.92, -4.16, 39.02], [0.57, -3.03, 38.67], [-5.24, -5.35, 38.07], [-2.62, -4.62, 37.99], [-4.15, -3.65, 37.41], [-0.1, -3.93, 37.27], [-4.06, -6.95, 35.93], [-4.31, -4.02, 35.88], [-1.87, -3.33, 34.52], [-4.21, -7.28, 34.42], [0.64, -2.63, 33.83], [-3.2, -5.6, 33.74], [-2.46, -4.27, 33.17], [-3.89, -3.08, 32.79], [1.96, -4.03, 32.16], [0.62, -2.9, 31.92], [-5.1, -5.26, 31.34], [-2.56, -4.48, 31.22], [-4.16, -3.47, 30.66], [-0.07, -3.76, 30.45], [-4.34, -3.93, 29.16], [-0.87, -8.96, 49.49], [1.27, -5.34, 48.1], [-1.07, -9.31, 47.98], [-2.63, -8.33, 47.39], [-0.08, -7.58, 47.33], [0.61, -6.24, 46.72], [-0.74, -5.12, 46.4], [-1.3, -9.72, 45.76], [-2.64, -8.6, 45.45], [-1.96, -7.25, 44.88], [0.59, -6.52, 44.77], [-0.95, -5.53, 44.19], [3.09, -5.81, 44.07], [-0.87, -8.83, 42.72], [-1.12, -5.91, 42.68], [1.33, -5.23, 41.34], [-1.03, -9.21, 41.2], [-2.57, -8.25, 40.61], [0.06, -7.51, 40.54], [0.66, -6.13, 39.94], [-0.69, -5.01, 39.58], [-1.29, -9.71, 39.02], [-2.63, -8.58, 38.67], [-2.04, -7.2, 38.07], [0.59, -6.47, 37.99], [-0.95, -5.5, 37.41], [3.11, -5.78, 37.27], [-0.85, -8.8, 35.93], [-1.1, -5.87, 35.88], [1.33, -5.18, 34.5], [-1.01, -9.13, 34.42], [-2.57, -8.18, 33.83], [0.01, -7.46, 33.72], [0.76, -6.14, 33.16], [-0.68, -4.95, 32.77], [-1.26, -9.61, 32.18], [-2.59, -8.46, 31.91], [-1.89, -7.14, 31.32], [0.65, -6.33, 31.18], [-0.91, -5.28, 30.7], [3.17, -5.65, 30.42], [-1.24, -5.7, 29.19], [2.33, -10.81, 49.49], [-1.93, -10.88, 48.1], [2.14, -11.16, 47.98], [0.58, -10.18, 47.39], [3.13, -9.43, 47.33], [3.82, -8.09, 46.72], [2.47, -6.97, 46.4], [1.9, -11.57, 45.76], [0.56, -10.45, 45.45], [1.24, -9.1, 44.88], [3.79, -8.37, 44.77], [2.26, -7.38, 44.19], [-0.12, -11.36, 44.07], [2.33, -10.68, 42.72], [2.08, -7.76, 42.68], [-1.88, -10.78, 41.34], [2.18, -11.06, 41.2], [0.64, -10.1, 40.61], [3.27, -9.36, 40.54], [3.86, -7.98, 39.94], [2.51, -6.86, 39.58], [1.92, -11.56, 39.02], [0.57, -10.43, 38.67], [1.17, -9.05, 38.07], [3.79, -8.32, 37.99], [2.25, -7.35, 37.41], [-0.1, -11.33, 37.27], [2.35, -10.65, 35.93], [2.1, -7.72, 35.88], [-1.9, -10.72, 34.51], [2.19, -10.98, 34.42], [0.63, -10.04, 33.84], [3.21, -9.3, 33.72], [3.97, -7.99, 33.16], [2.52, -6.8, 32.74], [1.93, -11.47, 32.19], [0.59, -10.34, 31.91], [1.28, -9.01, 31.32], [3.85, -8.19, 31.2], [2.32, -7.15, 30.66], [-0.03, -11.22, 30.42], [2.07, -7.71, 29.19]], "relaxed_positions_A": [[-0.03, -7.42, 6.51], [-2.11, -8.62, 8.33], [-0.04, -4.95, 8.25], [2.15, -6.16, 9.78], [-2.16, -6.18, 9.87], [0.03, -7.38, 11.37], [2.11, -3.72, 11.36], [0.0, -4.93, 13.42], [-2.14, -8.63, 13.42], [-2.14, -6.17, 15.51], [2.14, -6.17, 15.51], [2.14, -3.7, 17.05], [0.0, -7.4, 17.05], [0.0, -4.93, 18.59], [-2.14, -8.63, 18.59], [2.14, -6.17, 20.68], [-2.14, -6.17, 20.68], [-0.02, -7.41, 22.71], [-4.23, -7.37, 22.74], [-2.15, -8.64, 24.34], [0.01, -4.92, 24.23], [2.08, -6.18, 25.72], [-2.08, -6.12, 25.75], [-0.13, -7.51, 27.75], [-2.17, -3.72, 6.51], [-4.25, -4.92, 8.33], [4.23, -12.35, 8.25], [0.02, -2.46, 9.78], [2.11, -13.58, 9.87], [-2.11, -3.68, 11.37], [6.38, -11.11, 11.36], [-2.14, -1.23, 13.42], [-4.27, -4.93, 13.42], [-4.27, -2.47, 15.51], [0.0, -2.47, 15.51], [0.0, 0.0, 17.05], [-2.14, -3.7, 17.05], [-2.14, -1.23, 18.59], [-4.27, -4.93, 18.59], [0.0, -2.47, 20.68], [-4.27, -2.47, 20.68], [-2.16, -3.7, 22.7], [0.04, -14.76, 22.76], [-4.27, -4.91, 24.37], [4.28, -12.31, 24.24], [-0.03, -2.47, 25.69], [-4.18, -2.4, 25.82], [-1.97, -3.49, 27.86], [2.1, -11.12, 6.51], [0.02, -12.32, 8.33], [2.1, -8.65, 8.25], [4.29, -9.86, 9.78], [-0.02, -9.88, 9.87], [2.16, -11.08, 11.37], [4.24, -7.42, 11.36], [2.14, -8.63, 13.42], [0.0, -12.33, 13.42], [0.0, -9.87, 15.51], [4.27, -9.87, 15.51], [4.27, -7.4, 17.05], [2.14, -11.1, 17.05], [2.14, -8.63, 18.59], [0.0, -12.33, 18.59], [4.27, -9.87, 20.68], [0.0, -9.87, 20.68], [2.11, -11.11, 22.72], [-2.09, -11.09, 22.76], [0.01, -12.33, 24.42], [2.15, -8.63, 24.26], [4.22, -9.89, 25.73], [0.06, -9.84, 25.81], [2.49, -10.63, 28.28], [-0.86, -1.54, 49.49], [1.29, -12.71, 48.1], [-1.05, -1.89, 47.98], [3.8, -12.01, 47.4], [-0.06, -0.16, 47.33], [0.63, -13.62, 46.73], [-0.72, -12.5, 46.4], [-1.29, -2.3, 45.77], [3.78, -12.28, 45.45], [4.46, -10.93, 44.88], [0.6, -13.9, 44.78], [-0.93, -12.91, 44.19], [-3.31, -2.09, 44.07], [-0.86, -1.41, 42.73], [5.3, -9.59, 42.68], [1.34, -12.61, 41.34], [-1.01, -1.79, 41.2], [3.86, -11.93, 40.62], [0.08, -0.1, 40.54], [0.67, -13.51, 39.94], [-0.68, -12.39, 39.59], [-1.27, -2.29, 39.03], [3.79, -12.26, 38.67], [4.39, -10.88, 38.07], [0.6, -13.85, 37.99], [-0.93, -12.88, 37.41], [-3.29, -2.06, 37.27], [-0.84, -1.38, 35.93], [5.32, -9.55, 35.89], [1.31, -12.57, 34.54], [-1.0, -1.71, 34.42], [3.84, -11.87, 33.85], [0.02, -0.02, 33.73], [0.78, -13.5, 33.17], [-0.67, -12.31, 32.76], [-1.27, -2.22, 32.22], [3.75, -12.19, 31.9], [4.44, -10.85, 31.3], [0.61, -13.77, 31.17], [-0.94, -12.77, 30.63], [-3.26, -1.97, 30.44], [5.13, -9.49, 29.15], [-4.06, -7.09, 49.49], [-1.92, -3.47, 48.1], [2.15, -3.74, 47.98], [0.59, -2.76, 47.4], [-3.26, -5.71, 47.33], [-2.58, -4.37, 46.73], [-3.93, -3.25, 46.4], [1.92, -4.15, 45.77], [0.58, -3.04, 45.45], [-5.15, -5.38, 44.88], [-2.6, -4.65, 44.78], [-4.14, -3.66, 44.19], [-0.1, -3.94, 44.07], [-4.06, -6.96, 42.73], [-4.31, -4.04, 42.68], [-1.86, -3.37, 41.34], [-4.21, -7.34, 41.2], [0.65, -2.68, 40.62], [-3.13, -5.65, 40.54], [-2.53, -4.26, 39.94], [-3.88, -3.14, 39.59], [1.93, -4.14, 39.03], [0.59, -3.01, 38.67], [-5.23, -5.33, 38.07], [-2.6, -4.6, 37.99], [-4.14, -3.63, 37.41], [-0.08, -3.91, 37.27], [-4.04, -6.93, 35.93], [-4.29, -4.0, 35.89], [-1.88, -3.31, 34.53], [-4.2, -7.27, 34.42], [0.64, -2.62, 33.85], [-3.19, -5.58, 33.74], [-2.43, -4.26, 33.18], [-3.88, -3.05, 32.77], [1.94, -4.07, 32.2], [0.57, -2.91, 31.91], [-5.14, -5.28, 31.32], [-2.58, -4.5, 31.21], [-4.18, -3.53, 30.65], [-0.08, -3.8, 30.47], [-4.34, -3.95, 29.14], [-0.86, -8.94, 49.49], [1.29, -5.32, 48.1], [-1.05, -9.29, 47.98], [-2.61, -8.31, 47.4], [-0.06, -7.56, 47.33], [0.63, -6.22, 46.73], [-0.72, -5.1, 46.4], [-1.29, -9.7, 45.77], [-2.63, -8.58, 45.45], [-1.95, -7.23, 44.88], [0.6, -6.5, 44.78], [-0.93, -5.51, 44.19], [3.1, -5.79, 44.07], [-0.86, -8.81, 42.73], [-1.11, -5.89, 42.68], [1.34, -5.22, 41.34], [-1.01, -9.19, 41.2], [-2.55, -8.23, 40.62], [0.08, -7.5, 40.54], [0.67, -6.11, 39.94], [-0.68, -4.99, 39.59], [-1.27, -9.69, 39.03], [-2.62, -8.56, 38.67], [-2.02, -7.18, 38.07], [0.6, -6.45, 37.99], [-0.93, -5.48, 37.41], [3.12, -5.76, 37.27], [-0.84, -8.78, 35.93], [-1.09, -5.85, 35.89], [1.33, -5.17, 34.52], [-1.0, -9.12, 34.42], [-2.56, -8.17, 33.84], [0.02, -7.44, 33.73], [0.78, -6.12, 33.16], [-0.68, -4.93, 32.77], [-1.27, -9.63, 32.21], [-2.65, -8.47, 31.9], [-1.93, -7.15, 31.32], [0.63, -6.36, 31.17], [-0.94, -5.34, 30.7], [3.16, -5.68, 30.44], [-1.25, -5.71, 29.18], [2.35, -10.79, 49.49], [-1.92, -10.86, 48.1], [2.15, -11.14, 47.98], [0.59, -10.16, 47.4], [3.14, -9.41, 47.33], [3.83, -8.07, 46.73], [2.48, -6.95, 46.4], [1.92, -11.55, 45.77], [0.58, -10.43, 45.45], [1.26, -9.08, 44.88], [3.81, -8.35, 44.78], [2.27, -7.36, 44.19], [-0.1, -11.34, 44.07], [2.35, -10.66, 42.73], [2.1, -7.74, 42.68], [-1.86, -10.76, 41.34], [2.19, -11.04, 41.2], [0.65, -10.08, 40.62], [3.28, -9.34, 40.54], [3.88, -7.96, 39.94], [2.53, -6.84, 39.59], [1.93, -11.54, 39.03], [0.59, -10.41, 38.67], [1.18, -9.03, 38.07], [3.81, -8.3, 37.99], [2.27, -7.33, 37.41], [-0.08, -11.31, 37.27], [2.37, -10.63, 35.93], [2.12, -7.7, 35.89], [-1.89, -10.71, 34.53], [2.2, -10.97, 34.42], [0.63, -10.02, 33.85], [3.22, -9.29, 33.73], [3.99, -7.97, 33.17], [2.53, -6.78, 32.75], [1.92, -11.5, 32.22], [0.54, -10.34, 31.9], [1.26, -9.03, 31.31], [3.84, -8.21, 31.2], [2.3, -7.2, 30.66], [-0.03, -11.24, 30.43], [2.08, -7.74, 29.17]], "largest_force_eV_per_A": 0.033}, "notes_on_the_results": {"warnings": ["KLaS₂'s bare levels, and so the dipole, are those of its partly filled plane, and may be far from a real surface's. So may the line-up, where the crystals hardly bond.", "In r²SCAN's narrower gaps the two crystals' bands overlap, so charge that passes between them may make the offsets too small."]}, "run_times": ["structure search with the learned potential PET-MAD and D3 (240 atoms): 978 s on 16 vCPUs (AMD EPYC).", "r²SCAN+rVV10 potentials and edges of a bulk crystal in our DFT code, 2 runs (4 to 14 atoms): 6 to 7 s each on 16 vCPUs (AMD EPYC).", "HSE06 band edges of a bulk crystal in our DFT code, 2 runs (4 to 14 atoms): 8 to 11 s each on 16 vCPUs (AMD EPYC).", "r²SCAN+rVV10 relaxation of a slab in our DFT code, 3 runs (72 to 240 atoms): 78 to 658 s each on 16 vCPUs (AMD EPYC).", "r²SCAN+rVV10 single point of a slab in our DFT code, 3 runs (72 to 240 atoms): 48 to 401 s each on 16 vCPUs (AMD EPYC)."]}